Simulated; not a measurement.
{"series": "Pairs of Ti on a site of Si with a defect on a site of Si in 4H-SiC, at the charge -1", "what_changes": "the partner", "about": "These values are gathered from the members' own records, and the series may have further members that aren't given here. A pair of members is compared in the methods that have both. The methods disagree on it if two put it in opposite orders, each by more than any stated margin, and it's otherwise too close to tell if one is within that margin. Signs are counted likewise. A percentage is null where the mean size is within the margin. Agreement between methods doesn't show that they're right.", "quantities": [{"quantity": "the relaxation volume with the Fermi level tied to the valence band's edge, in Å³", "methods_and_checks": ["Plane-wave PAW DFT, from supercells' stresses, with each method on its own lattice. Against measurements, and as a share of their mean size, HSE06 missed the volumes of 12 dopants in Si, Ge, GaAs and diamond by 20% on average, the pressure shifts of 16 levels in Si, Ge, GaAs and InP by 19%, and the traceless dipoles of 6 defects in Si and diamond by 26%, with every clear sign right. Most of those levels' shifts are largely the band's own. No other host was checked, and so no oxide or nitride."], "members": [{"member": "Be on a site of Si", "HSE06": 4.7, "DD-r²SCAN": 5.0, "r²SCAN": 4.6}, {"member": "C on a site of Si", "HSE06": -3.2, "DD-r²SCAN": -2.8, "r²SCAN": -3.2}, {"member": "Mg on a site of Si", "HSE06": 12.9, "DD-r²SCAN": 13.0, "r²SCAN": 12.9}], "agreement": {"margin": 0.7, "all methods": {"on_each_member's_sign": {"agree": 3, "disagree": 0}, "on_each_pair's_order": {"agree": 3, "disagree": 0}}, "DD-r²SCAN against HSE06": {"on_each_member's_sign": {"agree": 3, "disagree": 0}, "on_each_pair's_order": {"agree": 3, "disagree": 0}, "mean_difference": 0.267, "mean_absolute_difference_as_percent_of_the_mean_size": 3.8, "mean_absolute_difference_in_changes_between_members_as_percent_of_their_mean_size": 1.9}, "r²SCAN against HSE06": {"on_each_member's_sign": {"agree": 3, "disagree": 0}, "on_each_pair's_order": {"agree": 3, "disagree": 0}, "mean_difference": -0.0333, "mean_absolute_difference_as_percent_of_the_mean_size": 0.5, "mean_absolute_difference_in_changes_between_members_as_percent_of_their_mean_size": 0.6}}}]}